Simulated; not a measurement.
{"property": "energy of slip along a plane", "host": "GaSb", "host_structure": "zinc-blende", "slip": "slip by 1/6[1 1 -2] on (1 1 1), in the glide set", "condition": "+3% of normal strain", "series": ["The slip by 1/6[1 1 -2] on (1 1 1), in the glide set in zinc-blende GaSb, by normal strain"], "definition": "It's the generalised stacking-fault energy: the excess over the perfect crystal, for each unit of area, as the crystal above a plane slips on that below. Its highest value is the unstable fault energy, and isn't a dislocation's Peierls barrier. On the straight path the atoms and the cell relax only along the normal. No atom relaxes along the vector, and the plane keeps its smallest cell, so a lower route may exist. The strain lies along the normal, with the plane's lattice held. Every functional's energy is at r²SCAN's constant normal stress, and counts the work done against that, which is most of the strain's effect, so their agreement on it says little.", "method": "r²SCAN, with plane waves and PAW, in a leaning periodic cell of 12 atoms with no vacuum, and one slip plane in its 22 Å. The learned potential PET-MAD mapped 99 shifts, up to 0.9 Å to either side of the straight path, in the unstrained neutral crystal. It found no route over 4% lower, and r²SCAN's top fell by under 2% when it was shaken and freed sideways. The plane waves faded out smoothly about a cutoff of 360 eV, with Gaussian smearing of 0.05 eV, and energies are taken to zero width. It was relaxed on 6×6×2 k-points, and its energy is on 11×11×3. The DFT code's search for lower electronic states ran on each final structure, and included magnetic ones. HSE06, PBEsol and LDA repeated the highest points and the end as single points on r²SCAN's structures, at 300, 300 and 300 eV. The structures were scaled by 0.997 for PBEsol and 0.986 for LDA, which brings the pure host to that functional's own volume. HSE06 took the coarser mesh, and its energies add r²SCAN's change from that to the finer one. There is no spin–orbit coupling, and no vibration or temperature. Neighbours are listed out to 3.24 Å, or to 1.22 times the nearest one's distance if that is more.", "known_errors": "The energy of slip hasn't been checked against measurements. Cells half as long again moved six curves' tops by 0.3% on average. A search on a wider grid, with about four times the points, found no lower unbroken path for any of 20 curves drawn at random. The effect of strain or of carriers hasn't been checked against measurements.", "geometry_r2SCAN": {"vector_in_the_printed_cells_ang": [2.168, 1.252, 0.0], "its_length_ang": 2.504, "gap_between_the_atomic_planes_ang": 0.937}, "straight_path": {"highest_energy_mJ_per_m2": {"r2SCAN": 999, "HSE06": 1030, "PBEsol": 920, "LDA": 977}, "agreement": "The methods agree on the sign. They span 110, or 11% of their mean size.", "its_share_of_the_vector": 0.5, "steepest_slope_r2SCAN_GPa": 13.46, "curve_r2SCAN": {"share_of_the_vector": [0.1, 0.2, 0.3, 0.4, 0.5, 0.6, 0.7, 0.8, 0.9, 1.0], "energy_mJ_per_m2": [171, 498, 771, 940, 999, 955, 797, 531, 208, 38.6], "restoring_stress_GPa": [11.84, 12.85, 8.91, 4.24, 0.29, -3.69, -8.54, -12.64, -11.64, 0.0], "expansion_along_the_normal_ang": [0.04, 0.17, 0.29, 0.41, 0.45, 0.41, 0.28, 0.17, 0.06, 0.02], "gap_on_the_mesh_eV": [0.14, 0.0, 0.0, 0.0, 0.0, 0.0, 0.0, 0.0, 0.09, 0.4], "shortest_distance_across_the_plane_ang": ["Sb–Ga 2.59", "Sb–Ga 2.55", "Sb–Ga 2.55", "Sb–Ga 2.56", "Sb–Ga 2.56", "Sb–Ga 2.56", "Sb–Ga 2.55", "Sb–Ga 2.55", "Sb–Ga 2.59", "Sb–Ga 2.67"]}, "at_the_highest_point_r2SCAN": {"on_the_coarser_mesh_mJ_per_m2": 989, "nearest_inequivalent_atoms": [{"element": "Sb", "height_ang": -4.33, "neighbours_ang": "3 Ga at 2.671, 1 Ga at 2.721", "bader_charge_e": -0.36}, {"element": "Ga", "height_ang": -3.4, "neighbours_ang": "3 Sb at 2.671, 1 Sb at 2.711", "bader_charge_e": 0.4}, {"element": "Sb", "height_ang": -0.69, "neighbours_ang": "2 Ga at 2.565, 1 Ga at 2.711", "bader_charge_e": -0.42}, {"element": "Ga", "height_ang": 0.69, "neighbours_ang": "2 Sb at 2.565, 1 Sb at 2.687", "bader_charge_e": 0.37}, {"element": "Sb", "height_ang": 3.37, "neighbours_ang": "3 Ga at 2.678, 1 Ga at 2.687", "bader_charge_e": -0.36}, {"element": "Ga", "height_ang": 4.32, "neighbours_ang": "3 Sb at 2.678, 1 Sb at 2.704", "bader_charge_e": 0.38}], "cell_ang": [[4.336, 0.0, 0.0], [2.168, 3.755, 0.0], [1.084, 0.626, 22.328]], "atoms_ang": ["Ga 2.168 1.252 0.292", "Sb 2.168 1.252 3.007", "Ga 4.336 2.504 3.946", "Sb 4.336 2.504 6.667", "Ga 6.504 3.755 7.599", "Sb 6.504 3.755 10.310", "Ga 3.252 1.878 11.680", "Sb 3.252 1.878 14.368", "Ga 5.420 3.129 15.318", "Sb 5.420 3.129 18.023", "Ga 1.084 0.626 18.968", "Sb 1.084 0.626 21.678"]}}, "energy_at_the_straight_path's_end_mJ_per_m2": {"r2SCAN": 38.6, "HSE06": 35.1, "PBEsol": 37.8, "LDA": 39.7}, "perfect_crystal_r2SCAN": {"space_group": "F-43m (216)", "unstrained_cell_to_which_the_indices_refer": {"a_ang": 6.132, "b_ang": 6.132, "c_ang": 6.132, "alpha": 90.0, "beta": 90.0, "gamma": 90.0}, "bulk_modulus_at_fixed_shape_and_sites_GPa": 54, "unstrained_gap_eV": 0.42, "stress_xx_yy_zz_GPa_tension_positive": [0.6, 0.6, 3.1], "atoms": [{"element": "Ga", "neighbours_ang": "3 Sb at 2.673, 1 Sb at 2.710", "bader_charge_e": 0.38}, {"element": "Sb", "neighbours_ang": "3 Ga at 2.673, 1 Ga at 2.710", "bader_charge_e": -0.38}]}, "run_times": ["r²SCAN relaxation of the perfect crystal, in the DFT code (2 atoms): 9 s on 8 vCPUs (AMD EPYC).", "a search of paths of slip on the learned potential PET-MAD (8 atoms): 16 s on 16 vCPUs (AMD EPYC).", "r²SCAN single points of the perfect crystal, in the DFT code (12 atoms): 60 s on 8 vCPUs (AMD EPYC 9755).", "r²SCAN relaxations and single points along a slip, in the DFT code, 2 runs (12 atoms): 148 to 765 s each on 16 vCPUs (AMD EPYC 9755).", "HSE06 single points on r²SCAN's structures, in the DFT code (12 atoms): 389 s on 16 vCPUs (AMD EPYC 9755).", "PBEsol search for the perfect crystal's volume, in the DFT code (2 atoms): 5 s on 8 vCPUs (AMD EPYC).", "PBEsol single points on r²SCAN's structures, in the DFT code (12 atoms): 73 s on 16 vCPUs (Intel Xeon 6975P-C).", "LDA search for the perfect crystal's volume, in the DFT code (2 atoms): 4 s on 8 vCPUs (AMD EPYC).", "LDA single points on r²SCAN's structures, in the DFT code (12 atoms): 72 s on 16 vCPUs (AMD EPYC 9755)."]}